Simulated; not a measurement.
{"formula": "NaTl(SeO4)2", "space_group": "C2/m", "property": "orbital make-up of the electronic states", "method": {"name": "r²SCAN, with Löwdin's projections of the states", "program": "our DFT code", "known_error": "In our tests on 61 crystals, our DFT code and VASP agreed within 0.05 eV on a centre and 1 point on a share nine times in ten, but another choice of orbitals often changes a share by 10 to 60% of itself, and typically moves a centre by 0.1 eV, or by 0.3 for an early metal's d and 0.7 for a metal's p."}, "notes": ["Our DFT code projects the states on free atoms' orbitals, made orthogonal by Löwdin's method, and our own script averages over energy, so counts and shares are approximate.", "A shell's centre is the mean energy of the middle 80% of its filled states, over all its element's atoms, and its marks are the means around their 10% and 90% points. Its count includes its share of the bonds, so a formally empty shell has one too.", "What a shell has below the lowest energy that is counted, as in the 2s bands of N, O and F, is left out, so its count can be short.", "Energies are from the valence-band top, and states are counted down to −12 eV, or −17 for Tl 6s. A shell may have gaps between its marks, so its centre is a mean and needn't be a level. Weight in a distant band can pull a mark far out, and the centre too.", "The shares of the highest filled and the lowest empty state are means over any states that are degenerate with them. Those within 0.3 eV can differ, since a flatter band nearby can outweigh that state.", "The rest of the states lies in shells that aren't named, such as most elements' outer s, or in no orbital, as between the atoms. Most metals' empty p shells aren't projected on, so their neighbours' counts and shares take in part of that weight.", "These states are calculated without spin–orbit coupling, which would split Se 4p and Tl 6p.", "The remaining notes are on the crystal's structure and ground state.", "The gap in r²SCAN is typically 20 to 30% too narrow, by our tests."], "structure": {"cell": {"a": 8.457, "b": 5.654, "c": 7.384, "beta": 91.17}, "sites": [["Na", "2a", 0, 0, 0], ["Tl", "2c", 0, 0, 0.5], ["Se", "4i", 0.3634, 0, 0.7359], ["O", "4i", 0.2614, 0, 0.5412], ["O", "4i", 0.2637, 0, 0.9183], ["O", "8j", 0.0205, 0.2613, 0.2677]], "relaxed_in": "r²SCAN", "starting_structure": "a guess, made by putting other elements into another crystal's structure, and relaxing or resizing it with learned potentials"}, "values": {"filled_shells": {"Tl 6s": {"electrons_per_atom": 0.7, "centre_eV": -5.75, "lower_mark_eV": -9.1, "upper_mark_eV": -3.1}, "Tl 6p": {"electrons_per_atom": 0.7, "centre_eV": -4.22, "lower_mark_eV": -8.7, "upper_mark_eV": -1.9}, "Se 4p": {"electrons_per_atom": 1.4, "centre_eV": -5.21, "lower_mark_eV": -6.7, "upper_mark_eV": -3.3}, "O 2p": {"electrons_per_atom": 4.9, "centre_eV": -2.23, "lower_mark_eV": -6.2, "upper_mark_eV": -0.4}}, "shares_within_0.3_eV_of_the_valence_band_top_percent": {"O 2p": 98, "the rest": 2}, "shares_within_0.3_eV_of_the_conduction_band_bottom_percent": {"Tl 6s": 36, "O 2p": 34, "Se 4p": 2, "the rest": 28}, "shares_of_the_highest_filled_state_percent": {"O 2p": 98, "the rest": 2}, "shares_of_the_lowest_empty_state_percent": {"Tl 6s": 34, "O 2p": 31, "Se 4p": 2, "the rest": 33}}, "ground_state": {"method": "r²SCAN", "program": "our DFT code", "energy_above_hull_meV_per_atom": 0, "magnetic_order": "none"}, "run_times": {"this_property": ["Our DFT code, r²SCAN single point with density of states (12 atoms, 144 k-points, 1,152-point k-mesh for the density of states): 37 s on 16 vCPUs (Intel Xeon)."]}}